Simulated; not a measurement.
{"step": "CH3N(C)CH3* → CH3N(C)CH2* + H*", "face": "Ru(0001)", "method": "r²SCAN+rVV10 single points in two plane-wave PAW programs, our DFT code and VASP 6.6.1 (at 600 eV, mostly on its GW or hard potentials, with real-space projectors and from a rough start in RPBE), on a saddle and the minima on its two sides, as rev-vdW-DF2 made them from a learned potential's path. They share the slab of 64 atoms, the k-mesh and the smearing. Both values are without spin, so that they can be compared. rev-vdW-DF2 found no moment at the saddle, though r²SCAN may have a lower, magnetic state. The minima needn't be the lowest states of the reactants and products, and a star marks what is adsorbed. This tests the programs, and says nothing of the functional's own error.", "bonded": {"before": "C to 3 Ru; N to 1 Ru", "top": "C to 3 Ru; N to 1 Ru; C to 1 Ru; H to 1 Ru", "after": "C to 3 Ru; N to 1 Ru; C to 1 Ru; H to 3 Ru"}, "top_above_the_minimum_before_it_eV": {"our DFT code": 0.831, "VASP": 0.829, "difference": "0.002 eV, 0.2% of their mean size"}, "top_above_the_minimum_after_it_eV": {"our DFT code": 0.598, "VASP": 0.601, "difference": "0.003 eV, 0.5% of their mean size"}, "run_times": ["r²SCAN+rVV10 single point on a slab in our DFT code, with a search for lower electronic states, 3 runs (74 atoms): 144 to 355 s each on 16 vCPUs (AMD EPYC, Intel Xeon)."]}